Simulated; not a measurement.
{"subject": "Segregation of Al to the Σ9 (114)[1-10] symmetric tilt boundary of W (bcc)", "series": ["Guests at the Σ9 (114)[1-10] symmetric tilt boundary of W (bcc), in which the guest changes", "Al at the grain boundaries of W (bcc), in which the boundary changes", "Al at the Σ9 (114)[1-10] symmetric tilt boundary of bcc metals, in which the host changes"], "method": "Plane-wave PAW r²SCAN, at a cutoff of 330 eV, with no spin–orbit coupling, zero-point energy or entropy. The periodic cell has 136 sites and one guest for every 0.85 nm² of the boundary, 9.0 Å from its images. Its size is fixed, and its second boundary, whose atoms are held, is 13.0 Å away. The learned potential PET-MAD proposed forms at the boundary from 25 starts. r²SCAN relaxed 6 of those forms, mostly the likeliest to be lowest. The perfect crystal, in a cell of 128 sites, was searched likewise. The starts had the guest both on sites and in holes, and an atom that it replaces goes to the perfect crystal. A guest beside a vacancy wasn't tried, and a large one may lie lower there. Relaxations ran to 0.015 eV/Å, looser than the program's default, on 4 k-points with a Gaussian smearing of 0.25 eV. Each energy is a single point on 24 k-points, at a smearing of 0.15 eV, with a search for lower electronic states, extrapolated to no smearing. In those the program solves a few k-points and interpolates to the rest, which isn't its default, and the search's trials take a coarser mesh. The other cells' meshes are about as dense. The other methods are such single points on r²SCAN's lowest structures, scaled to their own volume of W: PBEsol (330 eV, lengths × 0.9952) and RPBE (330 eV, lengths × 1.0091). Neighbours are an element's atoms up to 1.25 times as far as its nearest. A segregation energy is a form's energy less that of the guest's lowest form in the perfect crystal, so a negative one means that the boundary binds it. Whether the guest would dissolve or precipitate isn't tested.", "known_errors": "In our tests on 14 cases in metals, twice the area moved the lowest segregation energy by 0.04 eV on average (6% of the mean size, and at most 0.20 eV), and the change in the work of separation by 0.05 eV on average (5% of the mean size, and at most 0.39 eV). Harder searches on other potentials found a form over 0.05 eV lower, in the bulk or at the boundary, in none of 40 random cases, and on the faces in 1 of 40.", "lab_check": "This sort missed its lab check, of segregation energies in metals. Differences between guests' enthalpies in one metal were off by 0.43 eV, or 139% of their measured size. The median of three of our higher-energy boundaries stood for a polycrystal. Ours is the lowest site's energy at 0 K, while a measurement is made hot, and averages over many sites.", "clean_boundary": {"method": "r²SCAN", "crystal": "bcc", "sigma": 9, "disorientation_deg": 38.94, "energy_J_m2": 2.654, "excess_volume_A": 0.35, "work_of_separation_J_m2": 5.47, "roomiest_hole_radius_A": 2.22, "roomiest_hole_radius_in_the_bulk_A": 1.77, "repeat_in_coincidence_cells": 1, "found_by": "A search of 4,197 trials on interatomic potentials, ranked by the learned PET-MAD, varied the grains' slide, the boundary's number of atoms and its repeat, at the crystal's composition. r²SCAN relaxed the lowest candidates, and this is the lowest of those that ended soundly, or the simplest that ties with it."}, "in_the_perfect_crystal": [{"form": "in place of W", "r²SCAN": {"site_without_the_guest": {"neighbours": "14 W at a mean 2.92 Å", "Voronoi_volume_A3": 15.9}, "guest_to_neighbours_A": {"W": [2.77, 2.77, 2.77, 2.77, 2.77, 2.77, 2.77, 2.77, 3.13, 3.13, 3.13, 3.13, 3.14, 3.14]}, "guest_Voronoi_volume_A3": 16.1, "largest_move_of_the_host_A": 0.04, "guest_Bader_charge_e": 1.59}}], "at_the_boundary": [{"form": "in place of W, on the plane (the tightest site)", "such_places_per_nm2": 4.69, "r²SCAN": {"site_without_the_guest": {"neighbours": "11 W at a mean 2.80 Å", "Voronoi_volume_A3": 15.6}, "guest_to_neighbours_A": {"W": [2.61, 2.62, 2.67, 2.67, 2.67, 2.68, 2.71, 2.93, 2.93, 2.99, 3.0]}, "guest_Voronoi_volume_A3": 15.2, "largest_move_of_the_host_A": 0.15, "guest_Bader_charge_e": 1.58, "segregation_energy_eV": -0.74}}, {"form": "in place of W, 0.3 Å from the plane (the roomiest site)", "such_places_per_nm2": 4.69, "r²SCAN": {"site_without_the_guest": {"neighbours": "12 W at a mean 3.07 Å", "Voronoi_volume_A3": 19.9}, "guest_off_that_site_A": 0.36, "guest_to_neighbours_A": {"W": [2.79, 2.94, 2.94, 3.02, 3.02, 3.07, 3.08, 3.12, 3.14, 3.15, 3.28, 3.35, 3.35, 3.45, 3.45]}, "guest_Voronoi_volume_A3": 20.2, "largest_move_of_the_host_A": 0.06, "guest_Bader_charge_e": 1.09, "segregation_energy_eV": -0.37}}, {"form": "in place of W, 1.4 Å from the plane", "such_places_per_nm2": 4.69, "r²SCAN": {"site_without_the_guest": {"neighbours": "13 W at a mean 2.91 Å", "Voronoi_volume_A3": 16.1}, "guest_to_neighbours_A": {"W": [2.68, 2.71, 2.71, 2.72, 2.72, 2.73, 2.75, 2.85, 3.03, 3.11, 3.11, 3.28, 3.29]}, "guest_Voronoi_volume_A3": 16.1, "largest_move_of_the_host_A": 0.07, "guest_Bader_charge_e": 1.58, "segregation_energy_eV": -0.2}}, {"form": "in place of W, 2.0 Å from the plane", "such_places_per_nm2": 4.69, "r²SCAN": {"site_without_the_guest": {"neighbours": "11 W at a mean 2.90 Å", "Voronoi_volume_A3": 17.3}, "guest_to_neighbours_A": {"W": [2.61, 2.69, 2.72, 2.78, 2.79, 2.82, 3.06, 3.07, 3.15, 3.18, 3.19]}, "guest_Voronoi_volume_A3": 17.9, "largest_move_of_the_host_A": 0.08, "guest_Bader_charge_e": 1.42, "segregation_energy_eV": -0.14}}, {"form": "in place of W, 1.3 Å from the plane", "such_places_per_nm2": 4.69, "r²SCAN": {"site_without_the_guest": {"neighbours": "11 W at a mean 2.87 Å", "Voronoi_volume_A3": 16.9}, "guest_to_neighbours_A": {"W": [2.62, 2.67, 2.67, 2.72, 2.72, 2.74, 2.81, 2.97, 3.03, 3.03, 3.06]}, "guest_Voronoi_volume_A3": 16.5, "largest_move_of_the_host_A": 0.1, "guest_Bader_charge_e": 1.58, "segregation_energy_eV": -0.11}}, {"form": "in place of W, 2.1 Å from the plane", "such_places_per_nm2": 4.69, "r²SCAN": {"site_without_the_guest": {"neighbours": "13 W at a mean 2.92 Å", "Voronoi_volume_A3": 16.4}, "guest_to_neighbours_A": {"W": [2.63, 2.7, 2.72, 2.77, 2.77, 2.82, 3.0, 3.01, 3.06, 3.06, 3.12, 3.17, 3.17]}, "guest_Voronoi_volume_A3": 16.8, "largest_move_of_the_host_A": 0.1, "guest_Bader_charge_e": 1.49, "segregation_energy_eV": -0.01}}], "lowest_form": {"segregation_energy_eV": {"r²SCAN": -0.74, "PBEsol": -0.63, "RPBE": -0.61}, "agreement": "The methods agree on the sign. In r²SCAN, PBEsol and RPBE the boundary binds the guest. They span 0.13 eV, or 18% of the largest."}, "cohesion": {"method": "The cell is parted at the weakest cut that was found for the clean boundary (others may be as weak) by 13 Å of vacuum, with a dipole correction, and relaxed. The change in the work of separation is the guest's energy on the faces less that in its lowest form at the boundary (Rice and Wang's measure), so a positive one strengthens it and a negative one embrittles it. This is ideal brittle parting, with no plasticity, and it matters only as far as the guest gathers there. r²SCAN relaxed 4 of the potential's forms on the faces.", "lab_check": "This sort passed its lab check, of the sign of a guest's effect on cohesion in metals. Most of those measurements are loose, and the size of the change is unchecked.", "with_the_guest_in_its_lowest_form_on_or_just_under_either_face": {"form": "added, 0.8 Å beyond the outermost plane of a face", "r²SCAN": {"guest_to_neighbours_A": {"W": [2.65, 2.71, 2.71, 2.76, 3.04, 3.04, 3.04]}, "largest_move_of_the_host_A": 0.1, "guest_Bader_charge_e": 0.81, "change_in_work_function_eV": 0.03, "segregation_energy_eV": -2.07}, "change_in_work_of_separation_eV_per_guest": {"r²SCAN": -1.33, "PBEsol": -1.33, "RPBE": -1.24}, "at_this_coverage": {"r²SCAN": {"J_m2": -0.25, "percent_of_the_clean_work": -4.6}}, "agreement": "The methods agree on the sign. In r²SCAN, PBEsol and RPBE it lowers the work of separation of the boundary. They span 0.09 eV, or 7% of the largest."}, "with_the_guest_left_where_that_cut_finds_it": {"form": "in place of W, in the outermost plane of a face", "r²SCAN": {"site_without_the_guest": {"neighbours": "5 W at a mean 2.68 Å"}, "guest_to_neighbours_A": {"W": [2.63, 2.69, 2.69, 2.7, 3.0, 3.17, 3.18]}, "largest_move_of_the_host_A": 0.08, "guest_Bader_charge_e": 0.86, "change_in_work_function_eV": -0.08, "segregation_energy_eV": -1.88}, "change_in_work_of_separation_eV_per_guest": {"r²SCAN": -1.15, "PBEsol": -1.2, "RPBE": -1.09}, "at_this_coverage": {"r²SCAN": {"J_m2": -0.22, "percent_of_the_clean_work": -4.0}}, "agreement": "The methods agree on the sign. In r²SCAN, PBEsol and RPBE it lowers the work of this parting, which isn't the easiest. They span 0.11 eV, or 9% of the largest."}}, "structure": {"about": "The lowest form at the boundary, relaxed in r²SCAN, in Å, from the guest outwards. The boundary is normal to z.", "cell": [[8.963, 0.0, 0.0], [0.0, 9.507, 0.0], [0.0, 0.0, 26.092]], "atoms": "Al 0.00 0.00 0.00; W 0.00 -1.58 -2.07; W 0.00 -1.65 2.04; W -2.24 0.49 1.37; W 2.24 0.49 1.37; W 2.24 0.56 -1.34; W -2.25 0.56 -1.34; W 0.00 2.70 0.17; W 0.00 1.10 -2.71; W 0.00 1.04 2.74; W -2.15 -2.05 0.33; W 2.16 -2.06 0.33; W 2.24 -1.02 -3.50; W -2.24 -1.02 -3.50; W -2.24 -1.08 3.54; W 2.24 -1.09 3.54; W -2.24 3.11 2.04; W 2.24 3.11 2.04; W 0.00 -4.15 -1.35; W -2.24 3.16 -2.04; W 2.24 3.16 -2.04; W 0.00 -4.25 1.39; W 4.48 -0.02 0.00; W 0.00 -0.48 -5.01; W 0.00 -0.55 5.03; W 2.24 -3.64 -2.74; W -2.24 -3.64 -2.74; W 2.24 1.64 -4.26; W -2.24 1.64 -4.26; W 2.24 1.57 4.29; W -2.24 1.57 4.29; W 0.00 3.67 3.54; W 0.00 3.73 -3.49; W -2.24 -3.71 2.79; W 2.24 -3.71 2.79; W 4.48 -1.60 -2.08; W -4.48 -1.64 2.06; W -4.48 2.65 0.28; W -2.24 4.74 0.00; W 2.24 4.74 0.00; W 0.00 -3.11 -4.27; W 0.00 -3.19 4.31; W 4.48 1.12 -2.75; W -4.48 1.05 2.80; W 0.00 2.15 -5.74; W 0.00 2.08 5.76; W 4.48 -4.17 -1.37; W -4.48 -4.22 1.38; W 2.24 -2.60 -5.74; W -2.24 -2.60 -5.74; W 4.48 -0.47 -5.01; W -2.24 -2.67 5.78; W 2.24 -2.67 5.78; W -4.48 -0.55 5.03; W -4.48 3.67 3.53; W 4.48 3.73 -3.50; W 2.24 0.05 -6.49; W -2.24 0.05 -6.49; W -2.24 -0.03 6.53; W 2.24 -0.03 6.53; W -2.24 4.20 5.03; W 2.24 4.20 5.03; W 4.48 -3.11 -4.28; W -2.24 4.27 -5.01; W 2.24 4.27 -5.01; W -4.48 -3.18 4.31; W 0.00 -2.07 -7.25; W 0.00 -2.14 7.28; W 4.48 2.15 -5.75; W -4.48 2.09 5.78; W 0.00 0.57 -8.00; W 0.00 -4.71 -6.49; W 0.00 0.49 8.02; W -2.24 2.68 -7.25; W 2.24 2.69 -7.25; W 2.24 2.61 7.28; W -2.24 2.61 7.28; W 0.00 4.72 6.54; W 4.48 -2.07 -7.25; W 4.48 -2.14 7.28; W 2.24 -1.55 -8.73; W -2.24 -1.55 -8.73; W -2.24 -1.63 8.76; W 2.24 -1.63 8.76; W 4.48 0.57 -8.00; W -4.48 -4.71 -6.49; W 4.48 0.49 8.02; W 4.48 4.72 6.53; W 0.00 3.20 -8.72; W 0.00 3.12 8.76; W -2.24 -4.18 -8.00; W 2.24 -4.18 -8.00; W 2.24 -4.26 8.02; W -2.24 -4.26 8.02; W 2.24 1.11 -9.49; W -2.24 1.11 -9.49; W -2.24 1.03 9.53; W 2.24 1.03 9.53; W 0.00 -3.64 -9.49; W 0.00 -3.72 9.53; W 0.00 -1.02 -10.23; W 4.48 3.20 -8.73; W 4.48 3.12 8.76; W 0.00 -1.10 10.29; W 0.00 1.60 10.97; W 0.00 1.67 -10.98; W 4.48 -3.65 -9.49; W -2.24 3.73 -10.23; W 2.24 3.73 -10.23; W -2.24 3.65 10.29; W 2.24 3.65 10.29; W -4.48 -3.72 9.53; W 4.48 -1.02 -10.23; W 4.48 -1.11 10.29; W -2.24 -3.08 -10.98; W 2.24 -3.08 -10.98; W -2.24 -3.15 10.97; W 2.24 -3.15 10.97; W -2.24 -0.48 -11.65; W 2.24 -0.48 -11.65; W -2.24 -0.57 11.69; W 2.24 -0.57 11.69; W -4.48 1.60 10.96; W -4.48 1.67 -10.98; W 0.00 4.27 -11.65; W 0.00 4.18 11.69; W 0.00 -2.62 -12.75; W 0.00 0.05 13.04; W -2.24 2.14 -12.75; W 2.24 2.14 -12.75; W -4.48 4.27 -11.65; W -4.48 4.18 11.69; W -4.48 -2.62 -12.75; W -4.48 0.05 13.04; W -2.24 -4.71 13.04; W 2.24 -4.71 13.04"}, "run_times": ["relaxations with the learned potential PET-MAD, which propose the guest's sites, 3 runs (128 to 136 atoms): 92 to 164 s each on 16 vCPUs (AMD EPYC, Intel Xeon).", "r²SCAN relaxation, 18 runs (128 to 137 atoms): 111 to 877 s each on 8 vCPUs (AMD EPYC, AMD EPYC 9755, Intel Xeon).", "r²SCAN single point, with a search for lower electronic states, in the DFT code, 3 runs (128 to 136 atoms): 31 to 72 s each on one H200.", "r²SCAN single point, with a search for lower electronic states, in the DFT code, 9 runs (128 to 137 atoms): 433 to 1,500 s each on 16 vCPUs (AMD EPYC, AMD EPYC 9755, Intel Xeon).", "PBEsol stresses of the perfect crystal, for its lattice, in the DFT code (1 atoms): 4 s on 16 vCPUs (AMD EPYC).", "PBEsol single point, with a search for lower electronic states, in the DFT code, 2 runs (128 to 136 atoms): 134 to 371 s each on 16 vCPUs (AMD EPYC).", "PBEsol single point, with a search for lower electronic states, in the DFT code, 3 runs (128 to 136 atoms): 14 to 39 s each on one H200.", "RPBE stresses of the perfect crystal, for its lattice, in the DFT code (1 atoms): 5 s on 16 vCPUs (AMD EPYC).", "RPBE single point, with a search for lower electronic states, in the DFT code, 2 runs (128 to 136 atoms): 373 to 383 s each on 16 vCPUs (AMD EPYC, Intel Xeon Platinum 8124M).", "RPBE single point, with a search for lower electronic states, in the DFT code, 2 runs (128 to 136 atoms): 12 to 27 s each on one H200.", "RPBE single point, with a search for lower electronic states, in the DFT code, 3 runs (136 to 137 atoms): 20 to 57 s each on one H100.", "PBEsol single point, with a search for lower electronic states, in the DFT code, 2 runs (136 to 137 atoms): 32 to 42 s each on one H100."]}